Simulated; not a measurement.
{"series": "added HF, on α-cristobalite SiO₂(101) with 4.9 F per nm²", "what_changes": "the coverage", "about": "These values are gathered from the members' own records, and the series may have further members that aren't given here. A pair of members is compared in the methods that have both. The methods disagree on it if two put it in opposite orders, each by more than any stated margin, and it's otherwise too close to tell if one is within that margin. Signs are counted likewise. A percentage is null where the mean size is within the margin. Agreement between methods doesn't show that they're right.", "quantities": [{"quantity": "the mean energy of HF(g) → HF(surface, split or whole), in eV", "methods_and_checks": ["r²SCAN+rVV10, on the lowest structures that a search on learned potentials and DFT's relaxations found. A mean or a change counts from the starting surface. RPBE, rev-vdW-DF2 and HSE06 are single points on the r²SCAN+rVV10 structures and lattice, and of those only rev-vdW-DF2 has dispersion. The cell keeps the untreated lattice, so a modified layer can be strained. Energies have no zero-point, thermal or spin–orbit terms, and none is a barrier. These values haven't been checked against measurements."], "members": [{"member": "0.6 per nm², or 1/4 for each (1×1) cell of the unreconstructed face", "note": "Back bonds broken in the cell: 1. Added atoms that lie beneath a neighbour, other than H on N, O or a halogen: 0. Atoms other than H, N, O, S and halogens that lie over 1.2 Å from the starting places that they best match: 1 Si (up to 1.2 Å). Still whole: 0 of the 1 HF.", "r²SCAN+rVV10": -0.48, "RPBE": -0.26, "rev-vdW-DF2": -0.39, "HSE06": -0.31}, {"member": "1.2 per nm², or 1/2 for each (1×1) cell of the unreconstructed face", "note": "Back bonds broken in the cell: 2. Added atoms that lie beneath a neighbour, other than H on N, O or a halogen: 0. Atoms other than H, N, O, S and halogens that lie over 1.2 Å from the starting places that they best match: 1 Si (up to 1.5 Å). Still whole: 0 of the 2 HF. Formed, and still on the surface: 1 H₂O.", "r²SCAN+rVV10": -0.51, "RPBE": -0.16, "rev-vdW-DF2": -0.39, "HSE06": -0.31}, {"member": "2.5 per nm², or 1 for each (1×1) cell of the unreconstructed face", "note": "Back bonds broken in the cell: 8. Added atoms that lie beneath a neighbour, other than H on N, O or a halogen: 0. Atoms other than H, N, O, S and halogens that lie over 1.2 Å from the starting places that they best match: 8 Si (up to 2.3 Å; 4 lifted by over 1.5 Å, and at most 2.1). With so many moved, another matching of the atoms could give far fewer broken and new bonds. Still whole: 0 of the 4 HF. New bonds among the surface's own atoms: 4 Si–O.", "r²SCAN+rVV10": -0.61, "RPBE": -0.11, "rev-vdW-DF2": -0.48, "HSE06": -0.33}, {"member": "3.7 per nm², or 3/2 for each (1×1) cell of the unreconstructed face", "note": "Back bonds broken in the cell: 6. Added atoms that lie beneath a neighbour, other than H on N, O or a halogen: 0. Atoms other than H, N, O, S and halogens that lie over 1.2 Å from the starting places that they best match: 3 Si (up to 2.3 Å; 3 lifted by over 1.5 Å, and at most 1.7). Still whole: 0 of the 6 HF.", "r²SCAN+rVV10": -0.58, "RPBE": -0.32, "rev-vdW-DF2": -0.5, "HSE06": -0.41}, {"member": "4.9 per nm², or 2 for each (1×1) cell of the unreconstructed face", "note": "Back bonds broken in the cell: 5. Added atoms that lie beneath a neighbour, other than H on N, O or a halogen: 0. Atoms other than H, N, O, S and halogens that lie over 1.2 Å from the starting places that they best match: 4 Si (up to 2.3 Å). Still whole: 3 of the 8 HF. Formed, and still on the surface: 1 H₂O.", "r²SCAN+rVV10": -0.62, "RPBE": -0.29, "rev-vdW-DF2": -0.53, "HSE06": -0.43}], "agreement": {"margin": 0.03, "all methods": {"on_each_member's_sign": {"agree": 5, "disagree": 0}, "on_each_pair's_order": {"agree": 3, "disagree": 2, "too_close_to_tell": 5}}, "RPBE against r²SCAN+rVV10": {"on_each_member's_sign": {"agree": 5, "disagree": 0}, "on_each_pair's_order": {"agree": 3, "disagree": 2, "too_close_to_tell": 5}, "mean_difference": 0.332, "mean_absolute_difference_as_percent_of_the_mean_size": 59.3, "mean_absolute_difference_in_changes_between_members_as_percent_of_their_mean_size": 171.1}, "rev-vdW-DF2 against r²SCAN+rVV10": {"on_each_member's_sign": {"agree": 5, "disagree": 0}, "on_each_pair's_order": {"agree": 6, "disagree": 0, "too_close_to_tell": 4}, "mean_difference": 0.102, "mean_absolute_difference_as_percent_of_the_mean_size": 18.2, "mean_absolute_difference_in_changes_between_members_as_percent_of_their_mean_size": 34.2}, "HSE06 against r²SCAN+rVV10": {"on_each_member's_sign": {"agree": 5, "disagree": 0}, "on_each_pair's_order": {"agree": 4, "disagree": 0, "too_close_to_tell": 6}, "mean_difference": 0.202, "mean_absolute_difference_as_percent_of_the_mean_size": 36.1, "mean_absolute_difference_in_changes_between_members_as_percent_of_their_mean_size": 65.8}}}, {"quantity": "the rise of the vacuum level over the slab's inside, in eV", "methods_and_checks": ["r²SCAN+rVV10, on the lowest structures that a search on learned potentials and DFT's relaxations found. A mean or a change counts from the starting surface. RPBE, rev-vdW-DF2 and HSE06 are single points on the r²SCAN+rVV10 structures and lattice, and of those only rev-vdW-DF2 has dispersion. The cell keeps the untreated lattice, so a modified layer can be strained. Energies have no zero-point, thermal or spin–orbit terms, and none is a barrier. These values haven't been checked against measurements. A rebuilt layer's shift of levels depends on the structure that its search ended in, which all the methods share. In 76 such layers a second search moved it by a mean 22% (0.24 eV) in r²SCAN+rVV10, and by up to 2 eV, with a change of sign. It moved 78 plain overlayers' shifts by a mean 4%, and seven of those by 0.05 to 0.5 eV."], "members": [{"member": "0.6 per nm², or 1/4 for each (1×1) cell of the unreconstructed face", "r²SCAN+rVV10": -0.24, "RPBE": -0.23, "rev-vdW-DF2": -0.24, "HSE06": -0.24}, {"member": "1.2 per nm², or 1/2 for each (1×1) cell of the unreconstructed face", "r²SCAN+rVV10": -0.22, "RPBE": -0.21, "rev-vdW-DF2": -0.22, "HSE06": -0.22}, {"member": "2.5 per nm², or 1 for each (1×1) cell of the unreconstructed face", "r²SCAN+rVV10": 0.13, "RPBE": 0.12, "rev-vdW-DF2": 0.13, "HSE06": 0.12}, {"member": "3.7 per nm², or 3/2 for each (1×1) cell of the unreconstructed face", "r²SCAN+rVV10": 0.18, "RPBE": 0.17, "rev-vdW-DF2": 0.17, "HSE06": 0.18}, {"member": "4.9 per nm², or 2 for each (1×1) cell of the unreconstructed face", "r²SCAN+rVV10": -0.43, "RPBE": -0.41, "rev-vdW-DF2": -0.42, "HSE06": -0.43}], "agreement": {"margin": 0.03, "all methods": {"on_each_member's_sign": {"agree": 5, "disagree": 0}, "on_each_pair's_order": {"agree": 9, "disagree": 0, "too_close_to_tell": 1}}, "RPBE against r²SCAN+rVV10": {"on_each_member's_sign": {"agree": 5, "disagree": 0}, "on_each_pair's_order": {"agree": 9, "disagree": 0, "too_close_to_tell": 1}, "mean_difference": 0.004, "mean_absolute_difference_as_percent_of_the_mean_size": 5.0, "mean_absolute_difference_in_changes_between_members_as_percent_of_their_mean_size": 5.0}, "rev-vdW-DF2 against r²SCAN+rVV10": {"on_each_member's_sign": {"agree": 5, "disagree": 0}, "on_each_pair's_order": {"agree": 9, "disagree": 0, "too_close_to_tell": 1}, "mean_difference": 0.0, "mean_absolute_difference_as_percent_of_the_mean_size": 1.7, "mean_absolute_difference_in_changes_between_members_as_percent_of_their_mean_size": 2.5}, "HSE06 against r²SCAN+rVV10": {"on_each_member's_sign": {"agree": 5, "disagree": 0}, "on_each_pair's_order": {"agree": 9, "disagree": 0, "too_close_to_tell": 1}, "mean_difference": -0.002, "mean_absolute_difference_as_percent_of_the_mean_size": 0.8, "mean_absolute_difference_in_changes_between_members_as_percent_of_their_mean_size": 1.3}}}, {"quantity": "the energy to take off SiF₄(g), in eV", "methods_and_checks": ["r²SCAN+rVV10. Each value is one local removal from the lowest structure that a search found, with ligands from within 5 Å. What stays behind was only relaxed, so a value is an upper bound, and can jump by several eV between members with the atom that was within reach and how well its hole heals. All the methods share those structures, so their agreement doesn't make such a jump a trend in etching. None has been checked against a measurement. RPBE, rev-vdW-DF2 and HSE06 are single points on the r²SCAN+rVV10 structures and lattice, and of those only rev-vdW-DF2 has dispersion. The cell keeps the untreated lattice, so a modified layer can be strained. Energies have no zero-point, thermal or spin–orbit terms, and none is a barrier."], "members": [{"member": "0.6 per nm², or 1/4 for each (1×1) cell of the unreconstructed face", "note": "Bonds cut: 3 Si–O and 3 Si–F. It had 1 of its 4 ligands, and took 3 from other atoms.", "r²SCAN+rVV10": 5.19, "RPBE": 3.84, "rev-vdW-DF2": 4.65, "HSE06": 4.61}, {"member": "1.2 per nm², or 1/2 for each (1×1) cell of the unreconstructed face", "note": "Bonds cut: 3 Si–O and 3 Si–F. It had 1 of its 4 ligands, and took 3 from other atoms.", "r²SCAN+rVV10": 2.83, "RPBE": 1.27, "rev-vdW-DF2": 2.3, "HSE06": 2.18}, {"member": "2.5 per nm², or 1 for each (1×1) cell of the unreconstructed face", "note": "Bonds cut: 2 Si–O and 2 Si–F. It had 2 of its 4 ligands, and took 2 from other atoms.", "r²SCAN+rVV10": 5.87, "RPBE": 4.19, "rev-vdW-DF2": 5.2, "HSE06": 5.32}, {"member": "3.7 per nm², or 3/2 for each (1×1) cell of the unreconstructed face", "note": "Bonds cut: 2 Si–O and 2 Si–F. It had 2 of its 4 ligands, and took 2 from other atoms.", "r²SCAN+rVV10": 2.3, "RPBE": 1.31, "rev-vdW-DF2": 2.01, "HSE06": 1.72}, {"member": "4.9 per nm², or 2 for each (1×1) cell of the unreconstructed face", "note": "Bonds cut: 2 Si–O, 1 F–H and 1 Si–F. It had 2 of its 4 ligands, and took 2 from other atoms.", "r²SCAN+rVV10": 2.72, "RPBE": 1.1, "rev-vdW-DF2": 2.29, "HSE06": 1.93}], "agreement": {"margin": 0.03, "all methods": {"on_each_member's_sign": {"agree": 5, "disagree": 0}, "on_each_pair's_order": {"agree": 7, "disagree": 2, "too_close_to_tell": 1}}, "RPBE against r²SCAN+rVV10": {"on_each_member's_sign": {"agree": 5, "disagree": 0}, "on_each_pair's_order": {"agree": 8, "disagree": 2}, "mean_difference": -1.44, "mean_absolute_difference_as_percent_of_the_mean_size": 38.1, "mean_absolute_difference_in_changes_between_members_as_percent_of_their_mean_size": 17.2}, "rev-vdW-DF2 against r²SCAN+rVV10": {"on_each_member's_sign": {"agree": 5, "disagree": 0}, "on_each_pair's_order": {"agree": 9, "disagree": 0, "too_close_to_tell": 1}, "mean_difference": -0.492, "mean_absolute_difference_as_percent_of_the_mean_size": 13.0, "mean_absolute_difference_in_changes_between_members_as_percent_of_their_mean_size": 9.1}, "HSE06 against r²SCAN+rVV10": {"on_each_member's_sign": {"agree": 5, "disagree": 0}, "on_each_pair's_order": {"agree": 10, "disagree": 0}, "mean_difference": -0.63, "mean_absolute_difference_as_percent_of_the_mean_size": 16.7, "mean_absolute_difference_in_changes_between_members_as_percent_of_their_mean_size": 5.7}}}, {"quantity": "the energy to take off H₂O(g), in eV", "methods_and_checks": ["r²SCAN+rVV10. Each value is one local removal from the lowest structure that a search found, with ligands from within 5 Å. What stays behind was only relaxed, so a value is an upper bound, and can jump by several eV between members with the atom that was within reach and how well its hole heals. All the methods share those structures, so their agreement doesn't make such a jump a trend in etching. None has been checked against a measurement. RPBE, rev-vdW-DF2 and HSE06 are single points on the r²SCAN+rVV10 structures and lattice, and of those only rev-vdW-DF2 has dispersion. The cell keeps the untreated lattice, so a modified layer can be strained. Energies have no zero-point, thermal or spin–orbit terms, and none is a barrier."], "members": [{"member": "1.2 per nm², or 1/2 for each (1×1) cell of the unreconstructed face", "note": "Bonds cut: none. It had 2 of its 2 ligands already.", "r²SCAN+rVV10": 0.2, "RPBE": -0.31, "rev-vdW-DF2": 0.08, "HSE06": -0.03}, {"member": "2.5 per nm², or 1 for each (1×1) cell of the unreconstructed face", "note": "Bonds cut: 1 O–H and 1 Si–O. It had 1 of its 2 ligands, and took 1 from other atoms.", "r²SCAN+rVV10": 4.3, "RPBE": 3.17, "rev-vdW-DF2": 3.99, "HSE06": 3.85}, {"member": "3.7 per nm², or 3/2 for each (1×1) cell of the unreconstructed face", "note": "Bonds cut: 1 Si–O and 1 O–H. It had 1 of its 2 ligands, and took 1 from other atoms.", "r²SCAN+rVV10": 0.29, "RPBE": -0.07, "rev-vdW-DF2": 0.24, "HSE06": 0.07}, {"member": "4.9 per nm², or 2 for each (1×1) cell of the unreconstructed face", "note": "Bonds cut: 1 Si–O and 1 F–H. It had 1 of its 2 ligands, and took 1 from other atoms.", "r²SCAN+rVV10": 0.37, "RPBE": -0.18, "rev-vdW-DF2": 0.28, "HSE06": 0.12}], "agreement": {"margin": 0.03, "all methods": {"on_each_member's_sign": {"agree": 1, "disagree": 3}, "on_each_pair's_order": {"agree": 5, "disagree": 1}}, "RPBE against r²SCAN+rVV10": {"on_each_member's_sign": {"agree": 1, "disagree": 3}, "on_each_pair's_order": {"agree": 5, "disagree": 1}, "mean_difference": -0.637, "mean_absolute_difference_as_percent_of_the_mean_size": 49.4, "mean_absolute_difference_in_changes_between_members_as_percent_of_their_mean_size": 19.0}, "rev-vdW-DF2 against r²SCAN+rVV10": {"on_each_member's_sign": {"agree": 4, "disagree": 0}, "on_each_pair's_order": {"agree": 6, "disagree": 0}, "mean_difference": -0.142, "mean_absolute_difference_as_percent_of_the_mean_size": 11.0, "mean_absolute_difference_in_changes_between_members_as_percent_of_their_mean_size": 6.5}, "HSE06 against r²SCAN+rVV10": {"on_each_member's_sign": {"agree": 3, "disagree": 0, "too_close_to_tell": 1}, "on_each_pair's_order": {"agree": 6, "disagree": 0}, "mean_difference": -0.287, "mean_absolute_difference_as_percent_of_the_mean_size": 22.3, "mean_absolute_difference_in_changes_between_members_as_percent_of_their_mean_size": 5.7}}}]}